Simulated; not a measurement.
{"series": "The wires of VSi2 (C40) along [2-1-10]", "what_changes": "the diameter, and with it the cross-section's shape and any surplus element", "about": "These values are gathered from the members' own records, and the series may have further members that aren't given here. A pair of members is compared in the methods that have both. The methods disagree on it if two put it in opposite orders, each by more than any stated margin, and it's otherwise too close to tell if one is within that margin. Signs are counted likewise. A percentage is null where the mean size is within the margin. Agreement between methods doesn't show that they're right.", "quantities": [{"quantity": "the ballistic conductance per area along [2-1-10], in 1/(fΩ m²)", "methods_and_checks": ["Plane-wave DFT in VASP, for perfect, free-standing cuts through the crystal, relaxed in r²SCAN in their shortest repeat, and scaled to each other method's lattice. Sizes are nominal. The ballistic conductance counts the open channels at 300 K, and isn't a resistivity. It hasn't been checked against measurements."], "members": [{"member": "0.46 nm, of V2Si4", "note": "It has moments in r²SCAN, unlike the bulk in these runs. r²SCAN tends to overestimate a metal's moments, so they may be too large or spurious. Its moments gain only 13 meV, on few k-points, and weren't checked on denser ones, which removed some such gains in other wires. In r²SCAN, PBEsol and RPBE it has a gap, so only thermal carriers conduct, and their number is very unsure, as these functionals usually underestimate gaps. The work function is then counted from within that gap.", "r²SCAN": 0.0, "PBEsol": 0.0424, "RPBE": 0.0045}, {"member": "0.65 nm, of V4Si8", "note": "In PBEsol the structure from r²SCAN's first relaxation is over 10 meV lower than this one, and has a conductance that differs by over a tenth. So any agreement between the methods rests on this structure. An atom moved by 1.4 Å from the ideal cut, so this has partly rebuilt itself, and may no longer have the named faces or the crystal's packing. It has moments in r²SCAN, unlike the bulk in these runs. r²SCAN tends to overestimate a metal's moments, so they may be too large or spurious. The methods differ by over half on the largest moment, which is part of their spread. In r²SCAN two starts ended in different states of the spins, and this is the lowest that we found.", "r²SCAN": 0.349, "PBEsol": 0.707, "RPBE": 0.447}, {"member": "0.79 nm, of V6Si12", "note": "An atom moved by 0.8 Å from the ideal cut, so this has partly rebuilt itself, and may no longer have the named faces or the crystal's packing. It has moments in r²SCAN, unlike the bulk in these runs. r²SCAN tends to overestimate a metal's moments, so they may be too large or spurious. The methods differ by over half on the largest moment, which is part of their spread. In PBEsol and RPBE the conductance changes by over half within 0.1 eV of the chemical potential, so a small error in the levels would move it much.", "r²SCAN": 0.322, "PBEsol": 0.438, "RPBE": 0.442}, {"member": "0.97 nm, of V9Si18", "note": "An atom moved by 1.4 Å from the ideal cut, so this has partly rebuilt itself, and may no longer have the named faces or the crystal's packing. It has moments in r²SCAN, unlike the bulk in these runs. r²SCAN tends to overestimate a metal's moments, so they may be too large or spurious.", "r²SCAN": 0.328, "PBEsol": 0.43, "RPBE": 0.348}, {"member": "1.17 nm, of V13Si26", "note": "An atom moved by 1.3 Å from the ideal cut, so this has partly rebuilt itself, and may no longer have the named faces or the crystal's packing. It has moments in r²SCAN, unlike the bulk in these runs. r²SCAN tends to overestimate a metal's moments, so they may be too large or spurious.", "r²SCAN": 0.282, "PBEsol": 0.259, "RPBE": 0.237}], "agreement": {"margin": 0.01, "all methods": {"on_each_member's_sign": {"agree": 4, "disagree": 0, "too_close_to_tell": 1}, "on_each_pair's_order": {"agree": 8, "disagree": 0, "too_close_to_tell": 2}}, "PBEsol against r²SCAN": {"on_each_member's_sign": {"agree": 4, "disagree": 0, "too_close_to_tell": 1}, "on_each_pair's_order": {"agree": 9, "disagree": 0, "too_close_to_tell": 1}, "mean_difference": 0.119, "mean_absolute_difference_as_percent_of_the_mean_size": 50.1, "mean_absolute_difference_in_changes_between_members_as_percent_of_their_mean_size": 112.3}, "RPBE against r²SCAN": {"on_each_member's_sign": {"agree": 4, "disagree": 0, "too_close_to_tell": 1}, "on_each_pair's_order": {"agree": 8, "disagree": 0, "too_close_to_tell": 2}, "mean_difference": 0.0395, "mean_absolute_difference_as_percent_of_the_mean_size": 22.4, "mean_absolute_difference_in_changes_between_members_as_percent_of_their_mean_size": 56.9}}}, {"quantity": "the excess energy over the bulk and any surplus element, for the nominal surface, in J/m²", "methods_and_checks": ["Plane-wave DFT in VASP, for perfect, free-standing cuts through the crystal, relaxed in r²SCAN in their shortest repeat, and scaled to each other method's lattice. Sizes are nominal. The ballistic conductance counts the open channels at 300 K, and isn't a resistivity. It hasn't been checked against measurements."], "members": [{"member": "0.46 nm, of V2Si4", "note": "It has moments in r²SCAN, unlike the bulk in these runs. r²SCAN tends to overestimate a metal's moments, so they may be too large or spurious. Its moments gain only 13 meV, on few k-points, and weren't checked on denser ones, which removed some such gains in other wires. In r²SCAN, PBEsol and RPBE it has a gap, so only thermal carriers conduct, and their number is very unsure, as these functionals usually underestimate gaps. The work function is then counted from within that gap.", "r²SCAN": 1.9, "PBEsol": 2.25, "RPBE": 1.69}, {"member": "0.65 nm, of V4Si8", "note": "In PBEsol the structure from r²SCAN's first relaxation is over 10 meV lower than this one, and has a conductance that differs by over a tenth. So any agreement between the methods rests on this structure. An atom moved by 1.4 Å from the ideal cut, so this has partly rebuilt itself, and may no longer have the named faces or the crystal's packing. It has moments in r²SCAN, unlike the bulk in these runs. r²SCAN tends to overestimate a metal's moments, so they may be too large or spurious. The methods differ by over half on the largest moment, which is part of their spread. In r²SCAN two starts ended in different states of the spins, and this is the lowest that we found.", "r²SCAN": 2.11, "PBEsol": 2.42, "RPBE": 1.86}, {"member": "0.79 nm, of V6Si12", "note": "An atom moved by 0.8 Å from the ideal cut, so this has partly rebuilt itself, and may no longer have the named faces or the crystal's packing. It has moments in r²SCAN, unlike the bulk in these runs. r²SCAN tends to overestimate a metal's moments, so they may be too large or spurious. The methods differ by over half on the largest moment, which is part of their spread. In PBEsol and RPBE the conductance changes by over half within 0.1 eV of the chemical potential, so a small error in the levels would move it much.", "r²SCAN": 2.19, "PBEsol": 2.44, "RPBE": 1.91}, {"member": "0.97 nm, of V9Si18", "note": "An atom moved by 1.4 Å from the ideal cut, so this has partly rebuilt itself, and may no longer have the named faces or the crystal's packing. It has moments in r²SCAN, unlike the bulk in these runs. r²SCAN tends to overestimate a metal's moments, so they may be too large or spurious.", "r²SCAN": 2.16, "PBEsol": 2.47, "RPBE": 1.92}, {"member": "1.17 nm, of V13Si26", "note": "An atom moved by 1.3 Å from the ideal cut, so this has partly rebuilt itself, and may no longer have the named faces or the crystal's packing. It has moments in r²SCAN, unlike the bulk in these runs. r²SCAN tends to overestimate a metal's moments, so they may be too large or spurious.", "r²SCAN": 2.24, "PBEsol": 2.49, "RPBE": 1.97}], "agreement": {"margin": 0.03, "all methods": {"on_each_member's_sign": {"agree": 5, "disagree": 0}, "on_each_pair's_order": {"agree": 7, "disagree": 0, "too_close_to_tell": 3}}, "PBEsol against r²SCAN": {"on_each_member's_sign": {"agree": 5, "disagree": 0}, "on_each_pair's_order": {"agree": 7, "disagree": 0, "too_close_to_tell": 3}, "mean_difference": 0.294, "mean_absolute_difference_as_percent_of_the_mean_size": 13.9, "mean_absolute_difference_in_changes_between_members_as_percent_of_their_mean_size": 34.2}, "RPBE against r²SCAN": {"on_each_member's_sign": {"agree": 5, "disagree": 0}, "on_each_pair's_order": {"agree": 9, "disagree": 0, "too_close_to_tell": 1}, "mean_difference": -0.25, "mean_absolute_difference_as_percent_of_the_mean_size": 11.8, "mean_absolute_difference_in_changes_between_members_as_percent_of_their_mean_size": 22.4}}}]}